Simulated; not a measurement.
{"formula": "BaAl2GeS6", "space_group": "P1", "property": "effective masses", "method": {"name": "r²SCAN without spin–orbit coupling or phonons, as the bare bands' conductivity masses, averaged over each edge's carriers at 300 K", "program": "The DFT code and BoltzTraP2 26.3.1", "known_error": "In our tests against HSE06 with spin–orbit coupling, r²SCAN's mean masses were 8% off for the electrons of 12 semiconductors and 13% off for the holes of nine, which were mostly too light."}, "notes": ["A carrier's mass is the harmonic mean over directions.", "The distance to the next band is the least at one k-point, among the states within 0.1 eV of the edge.", "Coordinates of k are in the reciprocal axes of the conventional cell.", "The remaining notes are on the crystal's structure and ground state.", "The gap in r²SCAN is typically 20 to 30% too narrow, by our tests."], "caution": "Some of these results are doubtful; see the notes after them.", "values": {"electron_mass_mₑ": 1.7, "electron_masses_by_direction_mₑ": {"at 21° from [111]": 1.1, "at 8° from [1−1−1]": 2.2, "at 9° from [01−1]": 2.8}, "electron_density_of_states_mass_mₑ": 2.8, "effective_density_of_conduction_states_at_300_K_per_cm3": 1.2e+20, "conduction_bottom_at": "near k = (0.41, −0.56, 0.41)", "distance_to_the_next_conduction_band_eV": 0.07, "hole_mass_mₑ": 2.1, "hole_masses_by_direction_mₑ": {"at 5° from [111]": 1.2, "at 6° from [10−1]": 3.0, "at 13° from [1−11]": 3.8}, "hole_density_of_states_mass_mₑ": 3.3, "effective_density_of_valence_states_at_300_K_per_cm3": 1.5e+20, "valence_top_at": "near k = (0.29, 0.29, 0.22)", "distance_to_the_next_valence_band_eV": 0.18}, "structure": {"cell": {"a": 6.237, "b": 6.273, "c": 6.379, "alpha": 99.54, "beta": 102.23, "gamma": 99.3}, "sites": [["Ba", "1a", 0, 0, 0], ["Al", "1a", 0.2039, 0.4771, 0.5888], ["Al", "1a", 0.4669, 0.6142, 0.1742], ["Ge", "1a", 0.6193, 0.1909, 0.4481], ["S", "1a", 0.1377, 0.5661, 0.2599], ["S", "1a", 0.2957, 0.1409, 0.5404], ["S", "1a", 0.4289, 0.7396, 0.8628], ["S", "1a", 0.5686, 0.2819, 0.1229], ["S", "1a", 0.7464, 0.8777, 0.4145], ["S", "1a", 0.8879, 0.4154, 0.7156]], "relaxed_in": "r²SCAN", "starting_structure": "a guess, made by putting other elements into another crystal's structure, and relaxing or resizing it with learned potentials"}, "ground_state": {"method": "r²SCAN", "program": "dft", "energy_above_hull_meV_per_atom": 6, "magnetic_order": "none"}, "notes_on_the_results": {"notes": ["HSE06 puts the conduction bottom at zone-boundary point k = (0, 0.5, −0.5), so the electrons' masses may differ from these."]}, "run_times": {"this_property": ["r²SCAN single point with band energies, 5 runs (10 atoms, 48 k-points): from 15 s (bands at 141 k-points) to 17 s (bands at 320 k-points) on 16 vCPUs (AMD EPYC), summing to 78 s.", "r²SCAN single point with band energies (10 atoms, 48 k-points, bands at 2 k-points): 11 s on 4 vCPUs (AMD EPYC).", "BoltzTraP2, band interpolation and Boltzmann transport (10 atoms, 5 bands, 651 irreducible k-points): 9 s on 4 vCPUs (Intel Xeon).", "Together these used 22 vCPU-minutes."]}}